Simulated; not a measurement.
{"property": "segregation of a dopant, solute or vacancy to a planar fault", "host": "Ir", "host_structure": "fcc", "fault": "coherent twin boundary on (1 1 1)", "guest": "interstitial H", "series": ["Interstitials at the coherent twin boundary on (1 1 1) in fcc Ir"], "definition": "A segregation energy is that of the cell with the guest at a site, less that with it at the reference, 7.7 Å from the fault's middle. A negative one means that the fault binds the guest.", "method": "r²SCAN, with plane waves and PAW, in a fixed periodic cell of 192 sites, in which the faults lie 18 Å apart and the guest 9.4 Å from its images. The learned potential PET-MAD, which knows no charge, relaxed 11 starts, in the empty spheres near the fault and far from it. r²SCAN relaxed every atom from 6 starts, among them the potential's lowest forms, keeping each start's symmetry. The plane waves faded out smoothly about a cutoff of 570 eV, with Gaussian smearing of 0.2 eV, and energies are taken to zero width. It was relaxed on 4×4×1 k-points, and its energy is on 7×7×2. The DFT code's search for lower electronic states ran on each final structure, on the coarser mesh, and included magnetic ones. PBEsol and RPBE repeated the main sites as single points on r²SCAN's structures, at 480 and 480 eV. The structures were scaled by 0.996 for PBEsol and 1.011 for RPBE, which brings the pure host to that functional's own volume. There is no spin–orbit coupling, and no vibration or temperature. Neighbours are listed out to 3.32 Å, or to 1.22 times the nearest one's distance if that is more.", "known_errors": "These segregation energies haven't been checked against measurements. Wider or longer cells, or denser k-meshes, moved the energies of ten substitutional solutes in nonmagnetic elemental metals by 0.005 eV (5%) on average, and at most by 0.02. Larger cells weren't tried in compounds. A search with three times the starts and no symmetry changed one of 13 cases drawn at random, none of them an interstitial, by over 0.01 eV. That was Ni in TiN, by 0.06, which can leave its site in several directions. A metal's expansion is an estimate, corrected by the finer mesh's stress and a guessed stiffness, and can differ by 0.05 Å from its relaxed structure's.", "segregation_energy_on_the_lowest_site_found_in_the_fault's_own_layers_eV": {"r2SCAN": -0.002, "PBEsol": 0.009, "RPBE": 0.004}, "agreement": "Every method is within 0.01 of zero.", "sites": [{"height_ang": -1.16, "segregation_energy_eV": {"r2SCAN": -0.002, "PBEsol": 0.009, "RPBE": 0.004}, "r2SCAN": {"neighbours_ang": "3 Ir at 1.947, 3 Ir at 1.996, 1 Ir at 3.298", "bader_charge_e": -0.04, "segregation_on_the_coarser_mesh_eV": -0.003}}, {"height_ang": -1.65, "segregation_energy_eV": {"r2SCAN": 0.145}, "r2SCAN": {"neighbours_ang": "1 Ir at 1.765, 3 Ir at 1.775, 6 Ir at 3.185, 3 Ir at 3.197, 3 Ir at 3.215", "bader_charge_e": -0.19, "segregation_on_the_coarser_mesh_eV": 0.133}}, {"height_ang": -2.77, "segregation_energy_eV": {"r2SCAN": 0.193}, "r2SCAN": {"neighbours_ang": "3 Ir at 1.764, 1 Ir at 1.771, 3 Ir at 3.189, 3 Ir at 3.195, 6 Ir at 3.200", "bader_charge_e": -0.19, "segregation_on_the_coarser_mesh_eV": 0.178}}, {"height_ang": -3.3, "segregation_energy_eV": {"r2SCAN": 0.028}, "r2SCAN": {"neighbours_ang": "3 Ir at 1.948, 3 Ir at 1.982", "bader_charge_e": -0.02, "segregation_on_the_coarser_mesh_eV": 0.024}}, {"height_ang": -6.1, "segregation_energy_eV": {"r2SCAN": 0.154}, "r2SCAN": {"neighbours_ang": "3 Ir at 1.768, 1 Ir at 1.773, 9 Ir at 3.196, 3 Ir at 3.202", "bader_charge_e": -0.19, "segregation_on_the_coarser_mesh_eV": 0.144}}, {"height_ang": -7.74, "role": "the reference", "stands_at_eV": 0.0, "r2SCAN": {"neighbours_ang": "3 Ir at 1.952, 3 Ir at 1.985", "bader_charge_e": -0.02}}], "relaxation_volume_at_the_reference_from_the_cell's_pressure_r2SCAN_ang3": 2.6, "clean_fault_r2SCAN": {"energy_mJ_per_m2": 203, "expansion_along_the_normal_ang": 0.0, "volume_for_each_site_ang3": 14.22}, "perfect_crystal_r2SCAN": {"space_group": "Fm-3m (225)", "unstrained_cell_to_which_the_indices_refer": {"a_ang": 3.845, "b_ang": 3.845, "c_ang": 3.845, "alpha": 90.0, "beta": 90.0, "gamma": 90.0}, "bulk_modulus_at_fixed_shape_and_sites_GPa": 377}, "structures_r2SCAN": {"about": "The atoms are those nearest the guest, in Å from it, with z along the fault's normal.", "cell_ang": [[8.157, -4.709, 0.0], [0.0, 9.419, 0.0], [0.0, 0.0, 35.528]], "at_a_height_of_-1.16_ang": ["H 0.000 0.000 0.000", "Ir -1.392 0.804 -1.099", "Ir 0.000 -1.607 -1.099", "Ir 1.392 0.804 -1.099", "Ir -1.389 -0.802 1.188", "Ir 0.000 1.604 1.188", "Ir 1.389 -0.802 1.188", "Ir 0.000 0.000 -3.298", "Ir -2.728 -1.575 -1.077", "Ir 2.728 -1.575 -1.077", "Ir 0.000 3.150 -1.077", "Ir 2.726 1.574 1.163", "Ir 0.000 -3.148 1.163", "Ir -2.726 1.574 1.163", "Ir -1.361 0.786 3.398", "Ir 0.000 -1.572 3.398", "Ir 1.361 0.786 3.398", "Ir 1.359 2.357 -3.288", "Ir 2.720 -0.002 -3.288", "Ir -1.362 -2.355 -3.288", "Ir 1.362 -2.355 -3.288", "Ir -2.720 -0.002 -3.288", "Ir -1.359 2.357 -3.288", "Ir -2.718 3.144 -1.074", "Ir 1.364 -3.926 -1.074", "Ir -1.361 3.924 1.160", "Ir 2.718 -3.141 1.160", "Ir -2.722 -1.572 3.401", "Ir 2.722 -1.572 3.401", "Ir 0.000 3.143 3.401"], "at_the_reference": ["H 0.000 0.000 0.000", "Ir 1.392 0.804 1.107", "Ir 0.000 -1.608 1.107", "Ir -1.392 0.804 1.107", "Ir -1.390 -0.802 -1.168", "Ir 0.000 1.605 -1.168", "Ir 1.390 -0.802 -1.168", "Ir 0.000 0.000 3.321", "Ir -2.727 -1.575 1.086", "Ir 2.727 -1.575 1.086", "Ir 0.000 3.149 1.086", "Ir 2.727 1.574 -1.146", "Ir 0.000 -3.149 -1.146", "Ir -2.727 1.574 -1.146", "Ir 0.000 0.000 -3.376", "Ir 1.359 2.357 3.311", "Ir 2.721 -0.001 3.311", "Ir -1.362 -2.355 3.311", "Ir 1.362 -2.355 3.311", "Ir -2.721 -0.001 3.311", "Ir -1.359 2.357 3.311", "Ir 1.363 -3.926 1.082", "Ir -2.718 3.143 1.082", "Ir -1.363 3.925 -1.141", "Ir 2.718 -3.143 -1.141", "Ir 1.361 2.355 -3.367", "Ir 2.720 0.001 -3.367", "Ir -1.359 -2.357 -3.367", "Ir 1.359 -2.357 -3.367", "Ir -2.720 0.001 -3.367"]}, "run_times": ["r²SCAN relaxation of the perfect crystal, in the DFT code (1 atoms): 14 s on 8 vCPUs (AMD EPYC).", "r²SCAN relaxation of a fault, with single points of it and of the perfect crystal, in the DFT code, in which at least one calculation stopped for want of memory (16 atoms): 831 s on 16 vCPUs (AMD EPYC).", "a search of a guest's sites and forms on the learned potential PET-MAD (192 atoms): 52 s on 16 vCPUs (AMD EPYC).", "r²SCAN runs of the wide cell without a guest, in the DFT code (192 atoms): 81 s on 16 vCPUs (AMD EPYC).", "r²SCAN runs of the wide cell without a guest, in the DFT code (192 atoms): 569 s on 32 vCPUs (AMD EPYC).", "r²SCAN relaxation and single point of a guest at one site, in the DFT code, 6 runs (193 atoms): 2,244 to 3,053 s each on 32 vCPUs (AMD EPYC, Intel Xeon).", "PBEsol search for the perfect crystal's volume, in the DFT code (1 atoms): 5 s on 8 vCPUs (AMD EPYC).", "PBEsol single points on r²SCAN's structures, in the DFT code, 2 runs (193 atoms): 1,097 to 2,434 s each on 32 vCPUs (AMD EPYC, Intel Xeon).", "RPBE search for the perfect crystal's volume, in the DFT code (1 atoms): 4 s on 8 vCPUs (AMD EPYC).", "RPBE single points on r²SCAN's structures, in the DFT code, 2 runs (193 atoms): 2,282 to 3,108 s each on 32 vCPUs (AMD EPYC 9755, Intel Xeon)."]}